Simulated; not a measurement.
{"formula": "Ca4Pd3Ag", "space_group": "Pmm2", "property": "orbital make-up of the electronic states", "method": {"name": "r²SCAN, with Löwdin's projections of the states", "program": "our DFT code", "known_error": "In our tests on 61 crystals, our DFT code and VASP agreed within 0.05 eV on a centre and 1 point on a share nine times in ten, but another choice of orbitals often changes a share by 10 to 60% of itself, and typically moves a centre by 0.1 eV, or by 0.3 for an early metal's d and 0.7 for a metal's p."}, "notes": ["Our DFT code projects the states on free atoms' orbitals, made orthogonal by Löwdin's method, and our own script averages over energy, so counts and shares are approximate.", "A shell's centre is the mean energy of the middle 80% of its filled states, over all its element's atoms, and its marks are the means around their 10% and 90% points. Its count includes its share of the bonds, so a formally empty shell has one too.", "Energies are from the Fermi level, and states are counted down to −12 eV. A shell may have gaps between its marks, so its centre is a mean and needn't be a level. Weight in a distant band can pull a mark far out, and the centre too.", "Densities of states are of both spins, and are converged to about 5%, except beside narrow peaks and in dips. Those at the Fermi level are averaged over about 0.1 eV, so beside a steep edge they take in its tail.", "The empty d shell of Ca is projected on for the shares, and not for the counts.", "The d shell of Ca is wide enough to take in part of the neighbours' states, so its weight at the Fermi level can be too high."], "caution": "Some of these results are doubtful; see the notes after them.", "structure": {"cell": {"a": 3.972, "b": 4.441, "c": 10.898}, "sites": [["Ca", "1a", 0, 0, 0], ["Ca", "1b", 0, 0.5, 0.2941], ["Ca", "1c", 0.5, 0, 0.5074], ["Ca", "1d", 0.5, 0.5, 0.7749], ["Pd", "1a", 0, 0, 0.7216], ["Pd", "1b", 0, 0.5, 0.5675], ["Pd", "1c", 0.5, 0, 0.2208], ["Ag", "1d", 0.5, 0.5, 0.0712]], "relaxed_in": "r²SCAN", "starting_structure": "a guess, made by putting other elements into a known structure and scaling its cell"}, "values": {"filled_shells": {"Pd 4d": {"electrons_per_atom": 9.7, "centre_eV": -2.7, "lower_mark_eV": -3.5, "upper_mark_eV": -1.8}, "Ag 4d": {"electrons_per_atom": 9.9, "centre_eV": -5.32, "lower_mark_eV": -5.5, "upper_mark_eV": -4.7}}, "states_at_the_fermi_level_per_eV_per_atom": 0.34, "mean_states_per_eV_per_atom_in_ranges_from_the_fermi_level": {"−1.5 to 0 eV": 0.37, "−0.3 to 0 eV": 0.26, "0 to 0.3 eV": 0.43, "0 to 1.5 eV": 0.56}, "shares_at_the_fermi_level_percent": {"Ca 3d": 38, "Pd 4d": 8, "Ag 4d": 1, "the rest": 54}, "states_at_the_fermi_level_per_eV_per_atom_of_its_element": {"Ca 3d": 0.25, "Pd 4d": 0.073, "Ag 4d": 0.018}}, "ground_state": {"method": "r²SCAN", "program": "our DFT code", "energy_above_hull_meV_per_atom": 6, "magnetic_order": "none"}, "notes_on_the_results": {"notes": ["Within 1.5 eV of the Fermi level the density of states, per eV and atom and averaged over about 0.1 eV, is highest (0.94) at the upper end of that range. Within 1.5 eV of the Fermi level it is lowest (0.19) at −0.35 eV.", "The rest of the states lies in shells that aren't named, such as most elements' outer s, or in no orbital, as between the atoms. At the Fermi level it is so large that the named shells are a poor description. Most metals' empty p shells aren't projected on, so their neighbours' counts and shares take in part of that weight."]}, "run_times": {"this_property": ["Our DFT code, r²SCAN single point with density of states, 2 runs (8 atoms, 288 k-points, 1,530-point k-mesh for the density of states): 26 to 28 s each on 16 vCPUs (AMD EPYC).", "Of these, the runs added for the analysis of the shells (methods run: r²SCAN) used 7.5 vCPU-minutes.", "Of these, the runs added for the analysis of the Fermi level (methods run: r²SCAN) used 6.9 vCPU-minutes.", "A calculation may also rest on runs that weren't added for it."]}}